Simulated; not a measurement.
{"series": "On surfaces of AlF₃, a metal atom takes 1 en", "what_changes": "the face or the site", "about": "These values are gathered from the members' own records, and the series may have further members that aren't given here. A pair of members is compared in the methods that have both. The methods disagree on it if two put it in opposite orders, each by more than any stated margin, and it's otherwise too close to tell if one is within that margin. Signs are counted likewise. A percentage is null where the mean size is within the margin. Agreement between methods doesn't show that they're right.", "quantities": [{"quantity": "the energy to take up the last ligand, in eV", "methods_and_checks": ["A model of a step in thermal atomic layer etching. Materials and reagents are varied systematically, so this pair needn't be a known or workable etch. Each value is the energy of its equation's right side less the left, so a large positive one is a very unfavourable step. What isn't in square brackets is a gas. Each gas is the one written molecule, though some would condense or form dimers, as those of Al and Ga do strongly. Plane-wave PAW DFT, with no zero-point terms. Learned potentials proposed the structures, r²SCAN+rVV10 converged them, and any other method is a single point on those. RPBE has no dispersion term, so can put a state that dispersion binds, as it does a large adsorbed molecule, far too high. This sort of step hasn't been checked against measurements on surfaces. With two or more ligands on the atom, one search alone can miss a far lower form. "], "members": [{"member": "α-AlF₃(01-12) at its fivefold site", "note": "[surface] + en → [Al with 1 en]. With 1 en, 1 of the surface's own F has gone to a new site, and that state's energy includes this, on which the methods can differ much. en is ethylenediamine.", "r²SCAN+rVV10": -4.0, "HSE06-D3(BJ)": -3.79, "rev-vdW-DF2": -3.64, "RPBE": -2.26, "ωB97M-V": -3.91}, {"member": "α-AlF₃(01-12) at its sixfold site", "note": "[surface] + en → [Al with 1 en]. With 1 en, 1 of the surface's own F has gone to a new site, and that state's energy includes this, on which the methods can differ much. en is ethylenediamine.", "r²SCAN+rVV10": -4.0, "HSE06-D3(BJ)": -3.79, "rev-vdW-DF2": -3.64, "RPBE": -2.27, "ωB97M-V": -3.91}, {"member": "α-AlF₃(01-12) with one added AlF₃ unit", "note": "[surface] + en → [Al with 1 en]. en is ethylenediamine.", "r²SCAN+rVV10": -3.01, "HSE06-D3(BJ)": -2.95, "rev-vdW-DF2": -2.92, "RPBE": -2.19, "ωB97M-V": -2.96}], "agreement": {"margin": 0.03, "all methods but RPBE": {"on_each_member's_sign": {"agree": 3, "disagree": 0}, "on_each_pair's_order": {"agree": 2, "disagree": 0, "too_close_to_tell": 1}}, "all methods": {"on_each_member's_sign": {"agree": 3, "disagree": 0}, "on_each_pair's_order": {"agree": 2, "disagree": 0, "too_close_to_tell": 1}}, "HSE06-D3(BJ) against r²SCAN+rVV10": {"on_each_member's_sign": {"agree": 3, "disagree": 0}, "on_each_pair's_order": {"agree": 2, "disagree": 0, "too_close_to_tell": 1}, "mean_difference": 0.16, "mean_absolute_difference_as_percent_of_the_mean_size": 4.4, "mean_absolute_difference_in_changes_between_members_as_percent_of_their_mean_size": 15.2}, "rev-vdW-DF2 against r²SCAN+rVV10": {"on_each_member's_sign": {"agree": 3, "disagree": 0}, "on_each_pair's_order": {"agree": 2, "disagree": 0, "too_close_to_tell": 1}, "mean_difference": 0.27, "mean_absolute_difference_as_percent_of_the_mean_size": 7.4, "mean_absolute_difference_in_changes_between_members_as_percent_of_their_mean_size": 27.3}, "ωB97M-V against r²SCAN+rVV10": {"on_each_member's_sign": {"agree": 3, "disagree": 0}, "on_each_pair's_order": {"agree": 2, "disagree": 0, "too_close_to_tell": 1}, "mean_difference": 0.0767, "mean_absolute_difference_as_percent_of_the_mean_size": 2.1, "mean_absolute_difference_in_changes_between_members_as_percent_of_their_mean_size": 4.0}, "RPBE against r²SCAN+rVV10": {"on_each_member's_sign": {"agree": 3, "disagree": 0}, "on_each_pair's_order": {"agree": 2, "disagree": 0, "too_close_to_tell": 1}, "mean_difference": 1.43, "mean_absolute_difference_as_percent_of_the_mean_size": 39.0, "mean_absolute_difference_in_changes_between_members_as_percent_of_their_mean_size": 92.9}}}, {"quantity": "the energy for the atom to leave with its ligands, in eV", "methods_and_checks": ["A model of a step in thermal atomic layer etching. Materials and reagents are varied systematically, so this pair needn't be a known or workable etch. Each value is the energy of its equation's right side less the left, so a large positive one is a very unfavourable step. What isn't in square brackets is a gas. Each gas is the one written molecule, though some would condense or form dimers, as those of Al and Ga do strongly. Plane-wave PAW DFT, with no zero-point terms. Learned potentials proposed the structures, r²SCAN+rVV10 converged them, and any other method is a single point on those. RPBE has no dispersion term, so can put a state that dispersion binds, as it does a large adsorbed molecule, far too high. This sort of step hasn't been checked against measurements on surfaces. With two or more ligands on the atom, one search alone can miss a far lower form. "], "members": [{"member": "α-AlF₃(01-12) at its fivefold site", "note": "[Al with 1 en] → [vacancy] + AlF₃(en). With 1 en, 1 of the surface's own F has gone to a new site, and that state's energy includes this, on which the methods can differ much. In r²SCAN+rVV10 the vacancy can heal by 0.7 eV.", "r²SCAN+rVV10": 7.5, "HSE06-D3(BJ)": 6.93, "rev-vdW-DF2": 6.44, "RPBE": 3.97, "ωB97M-V": 7.27}, {"member": "α-AlF₃(01-12) at its sixfold site", "note": "[Al with 1 en] → [vacancy] + AlF₃(en). With 1 en, 1 of the surface's own F has gone to a new site, and that state's energy includes this, on which the methods can differ much. In r²SCAN+rVV10 the vacancy can heal by 0.8 eV.", "r²SCAN+rVV10": 7.57, "HSE06-D3(BJ)": 7.0, "rev-vdW-DF2": 6.5, "RPBE": 4.05, "ωB97M-V": 7.33}, {"member": "α-AlF₃(01-12) with one added AlF₃ unit", "note": "[Al with 1 en] → [vacancy] + AlF₃(en).", "r²SCAN+rVV10": 4.33, "HSE06-D3(BJ)": 4.05, "rev-vdW-DF2": 3.82, "RPBE": 2.47, "ωB97M-V": 4.18}], "agreement": {"margin": 0.03, "all methods but RPBE": {"on_each_member's_sign": {"agree": 3, "disagree": 0}, "on_each_pair's_order": {"agree": 3, "disagree": 0}}, "all methods": {"on_each_member's_sign": {"agree": 3, "disagree": 0}, "on_each_pair's_order": {"agree": 3, "disagree": 0}}, "HSE06-D3(BJ) against r²SCAN+rVV10": {"on_each_member's_sign": {"agree": 3, "disagree": 0}, "on_each_pair's_order": {"agree": 3, "disagree": 0}, "mean_difference": -0.473, "mean_absolute_difference_as_percent_of_the_mean_size": 7.3, "mean_absolute_difference_in_changes_between_members_as_percent_of_their_mean_size": 9.0}, "rev-vdW-DF2 against r²SCAN+rVV10": {"on_each_member's_sign": {"agree": 3, "disagree": 0}, "on_each_pair's_order": {"agree": 3, "disagree": 0}, "mean_difference": -0.88, "mean_absolute_difference_as_percent_of_the_mean_size": 13.6, "mean_absolute_difference_in_changes_between_members_as_percent_of_their_mean_size": 17.3}, "ωB97M-V against r²SCAN+rVV10": {"on_each_member's_sign": {"agree": 3, "disagree": 0}, "on_each_pair's_order": {"agree": 3, "disagree": 0}, "mean_difference": -0.207, "mean_absolute_difference_as_percent_of_the_mean_size": 3.2, "mean_absolute_difference_in_changes_between_members_as_percent_of_their_mean_size": 2.8}, "RPBE against r²SCAN+rVV10": {"on_each_member's_sign": {"agree": 3, "disagree": 0}, "on_each_pair's_order": {"agree": 3, "disagree": 0}, "mean_difference": -2.97, "mean_absolute_difference_as_percent_of_the_mean_size": 45.9, "mean_absolute_difference_in_changes_between_members_as_percent_of_their_mean_size": 51.5}}}, {"quantity": "the energy of the whole removal from this site, in eV", "methods_and_checks": ["A model of a step in thermal atomic layer etching. Materials and reagents are varied systematically, so this pair needn't be a known or workable etch. Each value is the energy of its equation's right side less the left, so a large positive one is a very unfavourable step. What isn't in square brackets is a gas. Each gas is the one written molecule, though some would condense or form dimers, as those of Al and Ga do strongly. Plane-wave PAW DFT, with no zero-point terms. Learned potentials proposed the structures, r²SCAN+rVV10 converged them, and any other method is a single point on those. RPBE has no dispersion term, so can put a state that dispersion binds, as it does a large adsorbed molecule, far too high. This sort of step hasn't been checked against measurements on surfaces. With two or more ligands on the atom, one search alone can miss a far lower form. "], "members": [{"member": "α-AlF₃(01-12) at its fivefold site", "note": "[surface] + en → [vacancy] + AlF₃(en). In r²SCAN+rVV10 the vacancy can heal by 0.7 eV.", "r²SCAN+rVV10": 3.5, "HSE06-D3(BJ)": 3.14, "rev-vdW-DF2": 2.81, "RPBE": 1.7, "ωB97M-V": 3.36}, {"member": "α-AlF₃(01-12) at its sixfold site", "note": "[surface] + en → [vacancy] + AlF₃(en). In r²SCAN+rVV10 the vacancy can heal by 0.8 eV.", "r²SCAN+rVV10": 3.57, "HSE06-D3(BJ)": 3.21, "rev-vdW-DF2": 2.86, "RPBE": 1.79, "ωB97M-V": 3.42}, {"member": "α-AlF₃(01-12) with one added AlF₃ unit", "note": "[surface] + en → [vacancy] + AlF₃(en).", "r²SCAN+rVV10": 1.32, "HSE06-D3(BJ)": 1.1, "rev-vdW-DF2": 0.9, "RPBE": 0.28, "ωB97M-V": 1.22}], "agreement": {"margin": 0.03, "all methods but RPBE": {"on_each_member's_sign": {"agree": 3, "disagree": 0}, "on_each_pair's_order": {"agree": 3, "disagree": 0}}, "all methods": {"on_each_member's_sign": {"agree": 3, "disagree": 0}, "on_each_pair's_order": {"agree": 3, "disagree": 0}}, "HSE06-D3(BJ) against r²SCAN+rVV10": {"on_each_member's_sign": {"agree": 3, "disagree": 0}, "on_each_pair's_order": {"agree": 3, "disagree": 0}, "mean_difference": -0.313, "mean_absolute_difference_as_percent_of_the_mean_size": 11.2, "mean_absolute_difference_in_changes_between_members_as_percent_of_their_mean_size": 6.2}, "rev-vdW-DF2 against r²SCAN+rVV10": {"on_each_member's_sign": {"agree": 3, "disagree": 0}, "on_each_pair's_order": {"agree": 3, "disagree": 0}, "mean_difference": -0.607, "mean_absolute_difference_as_percent_of_the_mean_size": 21.7, "mean_absolute_difference_in_changes_between_members_as_percent_of_their_mean_size": 12.9}, "ωB97M-V against r²SCAN+rVV10": {"on_each_member's_sign": {"agree": 3, "disagree": 0}, "on_each_pair's_order": {"agree": 3, "disagree": 0}, "mean_difference": -0.13, "mean_absolute_difference_as_percent_of_the_mean_size": 4.6, "mean_absolute_difference_in_changes_between_members_as_percent_of_their_mean_size": 2.2}, "RPBE against r²SCAN+rVV10": {"on_each_member's_sign": {"agree": 3, "disagree": 0}, "on_each_pair's_order": {"agree": 3, "disagree": 0}, "mean_difference": -1.54, "mean_absolute_difference_as_percent_of_the_mean_size": 55.1, "mean_absolute_difference_in_changes_between_members_as_percent_of_their_mean_size": 33.8}}}]}